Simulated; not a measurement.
{"series": "Fe clusters on bare rutile TiO₂(110)", "what_changes": "the number of atoms", "about": "These values are gathered from the members' own records, and the series may have further members that aren't given here. A pair of members is compared in the methods that have both. The methods disagree on it if two put it in opposite orders, each by more than any stated margin, and it's otherwise too close to tell if one is within that margin. Signs are counted likewise. A percentage is null where the mean size is within the margin. Agreement between methods doesn't show that they're right.", "quantities": [{"quantity": "binding of the last atom, against a lone adatom, in eV", "methods_and_checks": ["Slab DFT in our DFT code, on the lowest flat and heaped clusters that a search with learned potentials and DFT found. Each semilocal method relaxed those, and any hybrid's or VASP's values are single points. A positive binding is a gain. One that breaks or much stretches a bond of the slab counts as reacted, and is used only where no other was found, or where most clusters react. A cluster is heaped if an atom sits on top of others, or stands over 1.2 Å above one and clearly further from the slab, so an upright one counts. Any other is called flat, and can be tilted, puckered or even three-dimensional. Either may be a saddle. This method missed our own marks against measurements. In r²SCAN+rVV10, dimers' binding on metals had a median error of 47% (0.09 eV; always guessing the measured median gives 34%), too strong in 6 of 14, with the right sign in 10 of 11 changes over 0.1 eV. Lone atoms' binding, nearly all on metals, had a median error of 26% (0.53 eV; always guessing the measured median gives 15%), too strong in 21 of 26, with the right sign in 48 of 62 changes over 0.1 eV. Whether the flat cluster of six is the lower gave the observed wetting in 50 of 59 pairs, and wrongly said 'wets' in 9 and 'does not wet' in 0, while guessing that metals alone are wetted gets 50. No nitride, silica or passivated face was among these. The search can miss a form's lowest cluster, and the slab, its mesh or a sheet's cell can be too small. A search of twice the effort from another seed, on 25 random pairs whose surface mostly stays intact, ended over 0.1 eV lower for 8 of 129 structures and as much higher for 1 (by at most 1.2 eV, or 11% of that one's binding against free atoms). It found 6 forms that the first hadn't, and missed 3. With a denser mesh (and a metal one layer thicker) or a wider sheet, the binding per atom of 12 clusters of four against free atoms moved by at most 0.09 eV (2%). Heaped less flat moved by at most 0.11 eV (10% of its mean size), but for one case whose new search missed the lowest heap, by 2.0 eV."], "members": [{"member": "2 atoms", "note": "Its own record lists doubts.", "r²SCAN+rVV10": 0.59, "PBEsol": 0.11, "rev-vdW-DF2": 0.15, "HSE06+D3(BJ)": 0.9}, {"member": "3 atoms", "note": "Its own record lists doubts.", "r²SCAN+rVV10": 0.58, "PBEsol": 0.88, "rev-vdW-DF2": 0.83}, {"member": "4 atoms", "note": "Its own record lists doubts.", "r²SCAN+rVV10": 0.79, "PBEsol": 1.09, "rev-vdW-DF2": 0.94}, {"member": "5 atoms", "note": "Its own record lists doubts.", "r²SCAN+rVV10": 0.98, "PBEsol": 0.7, "rev-vdW-DF2": 0.62}, {"member": "6 atoms", "note": "Its flat form's atoms differ in height by 0.9 Å, so that form isn't a level layer. Its own record lists doubts.", "r²SCAN+rVV10": 0.59, "PBEsol": 1.19, "rev-vdW-DF2": 1.19}], "agreement": {"margin": 0.05, "all methods": {"on_each_member's_sign": {"agree": 5, "disagree": 0}, "on_each_pair's_order": {"agree": 3, "disagree": 4, "too_close_to_tell": 3}}, "PBEsol against r²SCAN+rVV10": {"on_each_member's_sign": {"agree": 5, "disagree": 0}, "on_each_pair's_order": {"agree": 3, "disagree": 4, "too_close_to_tell": 3}, "mean_difference": 0.088, "mean_absolute_difference_as_percent_of_the_mean_size": 55.5, "mean_absolute_difference_in_changes_between_members_as_percent_of_their_mean_size": 274.0}, "rev-vdW-DF2 against r²SCAN+rVV10": {"on_each_member's_sign": {"agree": 5, "disagree": 0}, "on_each_pair's_order": {"agree": 3, "disagree": 4, "too_close_to_tell": 3}, "mean_difference": 0.04, "mean_absolute_difference_as_percent_of_the_mean_size": 51.0, "mean_absolute_difference_in_changes_between_members_as_percent_of_their_mean_size": 269.0}}}, {"quantity": "energy per atom over the bulk metal, in eV", "methods_and_checks": ["Slab DFT in our DFT code, on the lowest flat and heaped clusters that a search with learned potentials and DFT found. Each semilocal method relaxed those, and any hybrid's or VASP's values are single points. A positive binding is a gain. One that breaks or much stretches a bond of the slab counts as reacted, and is used only where no other was found, or where most clusters react. A cluster is heaped if an atom sits on top of others, or stands over 1.2 Å above one and clearly further from the slab, so an upright one counts. Any other is called flat, and can be tilted, puckered or even three-dimensional. Either may be a saddle. This method missed our own marks against measurements. In r²SCAN+rVV10, dimers' binding on metals had a median error of 47% (0.09 eV; always guessing the measured median gives 34%), too strong in 6 of 14, with the right sign in 10 of 11 changes over 0.1 eV. Lone atoms' binding, nearly all on metals, had a median error of 26% (0.53 eV; always guessing the measured median gives 15%), too strong in 21 of 26, with the right sign in 48 of 62 changes over 0.1 eV. Whether the flat cluster of six is the lower gave the observed wetting in 50 of 59 pairs, and wrongly said 'wets' in 9 and 'does not wet' in 0, while guessing that metals alone are wetted gets 50. No nitride, silica or passivated face was among these. The search can miss a form's lowest cluster, and the slab, its mesh or a sheet's cell can be too small. A search of twice the effort from another seed, on 25 random pairs whose surface mostly stays intact, ended over 0.1 eV lower for 8 of 129 structures and as much higher for 1 (by at most 1.2 eV, or 11% of that one's binding against free atoms). It found 6 forms that the first hadn't, and missed 3. With a denser mesh (and a metal one layer thicker) or a wider sheet, the binding per atom of 12 clusters of four against free atoms moved by at most 0.09 eV (2%). Heaped less flat moved by at most 0.11 eV (10% of its mean size), but for one case whose new search missed the lowest heap, by 2.0 eV."], "members": [{"member": "2 atoms", "note": "Its own record lists doubts.", "r²SCAN+rVV10": 1.76, "PBEsol": 2.24, "rev-vdW-DF2": 2.07}, {"member": "3 atoms", "note": "Its own record lists doubts.", "r²SCAN+rVV10": 1.67, "PBEsol": 1.97, "rev-vdW-DF2": 1.82}, {"member": "4 atoms", "note": "Its own record lists doubts.", "r²SCAN+rVV10": 1.57, "PBEsol": 1.78, "rev-vdW-DF2": 1.66}, {"member": "5 atoms", "note": "Its own record lists doubts.", "r²SCAN+rVV10": 1.47, "PBEsol": 1.74, "rev-vdW-DF2": 1.63}, {"member": "6 atoms", "note": "Its flat form's atoms differ in height by 0.9 Å, so that form isn't a level layer. Its own record lists doubts.", "r²SCAN+rVV10": 1.47, "PBEsol": 1.64, "rev-vdW-DF2": 1.52}], "agreement": {"margin": 0.04, "all methods": {"on_each_member's_sign": {"agree": 5, "disagree": 0}, "on_each_pair's_order": {"agree": 8, "disagree": 0, "too_close_to_tell": 2}}, "PBEsol against r²SCAN+rVV10": {"on_each_member's_sign": {"agree": 5, "disagree": 0}, "on_each_pair's_order": {"agree": 8, "disagree": 0, "too_close_to_tell": 2}, "mean_difference": 0.286, "mean_absolute_difference_as_percent_of_the_mean_size": 18.0, "mean_absolute_difference_in_changes_between_members_as_percent_of_their_mean_size": 91.0}, "rev-vdW-DF2 against r²SCAN+rVV10": {"on_each_member's_sign": {"agree": 5, "disagree": 0}, "on_each_pair's_order": {"agree": 8, "disagree": 0, "too_close_to_tell": 2}, "mean_difference": 0.152, "mean_absolute_difference_as_percent_of_the_mean_size": 9.6, "mean_absolute_difference_in_changes_between_members_as_percent_of_their_mean_size": 75.6}}}, {"quantity": "heaped less flat, for the whole cluster (positive if flat is lower), in eV", "methods_and_checks": ["Slab DFT in our DFT code, on the lowest flat and heaped clusters that a search with learned potentials and DFT found. Each semilocal method relaxed those, and any hybrid's or VASP's values are single points. A positive binding is a gain. One that breaks or much stretches a bond of the slab counts as reacted, and is used only where no other was found, or where most clusters react. A cluster is heaped if an atom sits on top of others, or stands over 1.2 Å above one and clearly further from the slab, so an upright one counts. Any other is called flat, and can be tilted, puckered or even three-dimensional. Either may be a saddle. This method missed our own marks against measurements. In r²SCAN+rVV10, dimers' binding on metals had a median error of 47% (0.09 eV; always guessing the measured median gives 34%), too strong in 6 of 14, with the right sign in 10 of 11 changes over 0.1 eV. Lone atoms' binding, nearly all on metals, had a median error of 26% (0.53 eV; always guessing the measured median gives 15%), too strong in 21 of 26, with the right sign in 48 of 62 changes over 0.1 eV. Whether the flat cluster of six is the lower gave the observed wetting in 50 of 59 pairs, and wrongly said 'wets' in 9 and 'does not wet' in 0, while guessing that metals alone are wetted gets 50. No nitride, silica or passivated face was among these. The search can miss a form's lowest cluster, and the slab, its mesh or a sheet's cell can be too small. A search of twice the effort from another seed, on 25 random pairs whose surface mostly stays intact, ended over 0.1 eV lower for 8 of 129 structures and as much higher for 1 (by at most 1.2 eV, or 11% of that one's binding against free atoms). It found 6 forms that the first hadn't, and missed 3. With a denser mesh (and a metal one layer thicker) or a wider sheet, the binding per atom of 12 clusters of four against free atoms moved by at most 0.09 eV (2%). Heaped less flat moved by at most 0.11 eV (10% of its mean size), but for one case whose new search missed the lowest heap, by 2.0 eV."], "members": [{"member": "3 atoms", "note": "Its own record lists doubts.", "r²SCAN+rVV10": 0.77, "PBEsol": 0.62, "rev-vdW-DF2": 0.43}, {"member": "4 atoms", "note": "Its own record lists doubts.", "r²SCAN+rVV10": 0.4, "PBEsol": 0.37, "rev-vdW-DF2": 0.25, "HSE06+D3(BJ)": 0.38}, {"member": "5 atoms", "note": "Its own record lists doubts.", "r²SCAN+rVV10": -0.53, "PBEsol": -0.54, "rev-vdW-DF2": -0.46}, {"member": "6 atoms", "note": "Its flat form's atoms differ in height by 0.9 Å, so that form isn't a level layer. Its own record lists doubts.", "r²SCAN+rVV10": -0.3, "PBEsol": -0.33, "rev-vdW-DF2": -0.32, "HSE06+D3(BJ)": -0.02}], "agreement": {"margin": 0.05, "all methods": {"on_each_member's_sign": {"agree": 3, "disagree": 0, "too_close_to_tell": 1}, "on_each_pair's_order": {"agree": 6, "disagree": 0}}, "PBEsol against r²SCAN+rVV10": {"on_each_member's_sign": {"agree": 4, "disagree": 0}, "on_each_pair's_order": {"agree": 6, "disagree": 0}, "mean_difference": -0.055, "mean_absolute_difference_as_percent_of_the_mean_size": 11.0, "mean_absolute_difference_in_changes_between_members_as_percent_of_their_mean_size": 9.1}, "rev-vdW-DF2 against r²SCAN+rVV10": {"on_each_member's_sign": {"agree": 4, "disagree": 0}, "on_each_pair's_order": {"agree": 6, "disagree": 0}, "mean_difference": -0.11, "mean_absolute_difference_as_percent_of_the_mean_size": 29.0, "mean_absolute_difference_in_changes_between_members_as_percent_of_their_mean_size": 29.6}, "HSE06+D3(BJ) against r²SCAN+rVV10": {"on_each_member's_sign": {"agree": 1, "disagree": 0, "too_close_to_tell": 1}, "on_each_pair's_order": {"agree": 1, "disagree": 0}, "mean_difference": 0.13, "mean_absolute_difference_as_percent_of_the_mean_size": 42.9, "mean_absolute_difference_in_changes_between_members_as_percent_of_their_mean_size": 42.9}}}]}